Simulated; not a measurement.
{"property": "how strain changes a point defect's energies", "host": "In0.5Ga0.5As ordered in (001) planes", "formula": "InGaAs2", "defect": "a vacancy of Ga paired with an interstitial H", "symbol": "v_Ga–H_i", "method": "Plane-wave PAW DFT, in a supercell of 256 sites with one k-point away from Γ, Gaussian smearing of 0.01 eV and no symmetry, at 0 K and without vibrations, dispersion or spin–orbit coupling. Each charge starts from its own lowest site, structure and spin, which a search of many sites, rebonded shapes and random moves had found in r²SCAN and HSE06, without strain and with an older build. HSE06 relaxed the atoms to 0.005 eV/Å without strain, and to 0.01 at each strain of the series. DD-r²SCAN and r²SCAN each moved the atoms again, without strain. Each method has its own lattice and elastic constants, and its cutoff's middle is 510 eV in HSE06, 570 eV in DD-r²SCAN and 570 eV in r²SCAN. DD-r²SCAN is a dielectric-dependent global hybrid on r²SCAN, whose 8.0% of exact exchange is the inverse of r²SCAN's optical permittivity. Each relaxed cell was searched for lower electronic states, with an open shell's net spin held. A strained one starts from the unstrained structure and magnetic order, so another form may come lower under strain. Dipoles come from the stress less the perfect supercell's, averaged over the defect's own symmetry. Charged formation energies have Kumagai and Oba's correction, with r²SCAN's static permittivity and its slope in the strain. Their dipoles take the band edge's own slope, in place of the program's estimated offset.", "known_error": "Against measurements, and as a share of their mean size, HSE06 missed the volumes of 12 dopants in Si, Ge, GaAs and diamond by 20% on average, the pressure shifts of 16 levels in Si, Ge, GaAs and InP by 19%, and the traceless dipoles of 6 defects in Si and diamond by 26%, with every clear sign right. Most of those levels' shifts are largely the band's own. No other host was checked, and so no oxide or nitride.", "definitions": "Strain and stress are positive in tension. The conventional cell's a lies along x and its b in the plane of x and y, and tensors are listed as xx, yy, zz, yz, xz and xy. The elastic dipole is minus the formation energy's slope in the strain, with the atoms' chemical potentials fixed. The relaxation volume is that energy's slope in the pressure, where 1 Å³ is 6.24 meV/GPa. It's the crystal's change of volume at a fixed number of sites. An atom's listed neighbours are only its nearest, and may leave out bonds that are over about a tenth longer. So these volumes and the series leave out the new site that a vacancy's atom may take elsewhere, which its formation volume and enthalpy would include. This ordered cell's [1 0 0] is zinc blende's [1 1 0]. A charged defect's values depend on where its electrons go, and have the Fermi level tied to the valence band's top unless they name the conduction band. Where a strain splits either edge, dipoles and slopes take its mean, while the series takes the highest valence state and the lowest conduction one. Under biaxial strain the crystal is a film on the named plane with a free face, and under uniaxial stress a bar along the named direction with free sides, both by linear elasticity. Slopes are for the printed orientation under each equivalent plane or direction. The series takes at each sign the one that lowers the energy most, as if the defect could turn. Each charge is oriented and turned by itself, so the difference of two charges' printed slopes needn't be a level's. The values hold only for the printed form and its copies under the host's symmetry. Any form on an unlike site or along an unlike bond wasn't strained, though it can lie close in energy and have slopes of the other sign.", "notes": ["In HSE06 the search for lower electronic states lowered the charge 0 by 0.06 eV, and the values are for that lower state."], "host_crystal": {"space_group": "P-4m2", "a_b_c_Å": {"HSE06": [4.16, 4.16, 5.926], "DD-r²SCAN": [4.145, 4.145, 5.91], "r²SCAN": [4.153, 4.153, 5.922]}, "volume_per_atom_Å3": {"HSE06": 25.64, "DD-r²SCAN": 25.38, "r²SCAN": 25.54}, "bulk_modulus_GPa": {"HSE06": 64, "DD-r²SCAN": 66, "r²SCAN": 64}, "elastic_constants_in_HSE06_GPa": {"C11": 119, "C12": 24, "C13": 47, "C33": 100, "C44": 47, "C66": 25}, "band_gap_eV": {"HSE06": 0.61, "DD-r²SCAN": 0.67, "r²SCAN": 0.3}, "gap_under_pressure_meV_per_GPa": {"HSE06": 103.5, "DD-r²SCAN": 99.6, "r²SCAN": 96.0}, "dipole_to_add_per_unit_charge_for_the_conduction_band_in_HSE06_eV": [5.8, 5.8, 8.3, 0.0, 0.0, 0.0]}, "states": [{"charge": 0, "net_spin_μB": 2, "structure_in_HSE06": {"point_group_within_0.04_Å": "m", "in_words": "One H lies between the sites, with 1 As at 1.51 Å. A site of Ga, which in the perfect crystal has 4 neighbours at a mean 2.49 Å, is empty, with 1 As at 2.23 Å, 2 As at 2.49 Å and 1 As at 2.79 Å from its middle. The host's other largest moves are As by 0.30 Å. The largest moments, in μB, are 0.42 on As, 0.42 on As and 0.20 on As.", "nearest_atoms_Å": ["H -0.58 0.00 -0.29", "As -1.77 0.00 -1.21", "As 2.50 0.00 -0.84", "As 0.62 -2.10 1.62", "As 0.62 2.10 1.62"]}, "Bader_charges_and_volumes_in_HSE06": "H -0.19 e and 8.0 Å³; the perfect host's As -0.83 e and 31.3 Å³; the perfect host's Ga +0.82 e and 17.1 Å³; the perfect host's In +0.84 e and 22.8 Å³", "elastic_dipole_eV": {"HSE06": [1.9, -0.7, -2.5, 0.0, 2.0, 0.0], "DD-r²SCAN": [0.7, -3.1, -3.1, 0.0, 2.3, 0.0], "r²SCAN": [-0.2, -3.8, -3.1, 0.0, 2.1, 0.0]}, "relaxation_volume_Å3": {"HSE06": -0.9, "DD-r²SCAN": -4.3, "r²SCAN": -5.8}, "slopes_of_the_formation_energy": {"meV_per_%_of_biaxial_strain": {"(0 0 1)": {"HSE06": -35, "DD-r²SCAN": -6, "r²SCAN": 10}}, "meV_per_%_of_strain_under_uniaxial_stress": {"[1 0 0]": {"HSE06": -31, "DD-r²SCAN": -22, "r²SCAN": -13}, "[0 1 0]": {"HSE06": -4, "DD-r²SCAN": 16, "r²SCAN": 23}}}}, {"charge": -1, "net_spin_μB": 1, "structure_in_HSE06": {"point_group_within_0.04_Å": "m", "in_words": "One H lies between the sites, with 1 As at 1.51 Å. A site of Ga, which in the perfect crystal has 4 neighbours at a mean 2.49 Å, is empty, with 2 As at 2.25 Å, 1 As at 2.56 Å and 1 As at 2.80 Å from its middle. The host's other largest moves are As by 0.31 Å. The largest moments, in μB, are 0.50 on As.", "nearest_atoms_Å": ["H 0.58 0.00 -0.29", "As 1.77 0.00 -1.22", "As -0.62 1.93 1.45", "As -0.62 -1.92 1.45", "As -2.76 0.00 -1.06"]}, "Bader_charges_and_volumes_in_HSE06": "H -0.18 e and 8.0 Å³", "elastic_dipole_eV": {"HSE06": [-1.6, -0.5, -2.1, 0.0, -1.7, 0.0], "DD-r²SCAN": [-2.2, -0.6, -2.5, 0.0, -1.8, 0.0], "r²SCAN": [-3.3, -1.0, -2.9, 0.0, -1.8, 0.0]}, "relaxation_volume_Å3": {"HSE06": -3.5, "DD-r²SCAN": -4.2, "r²SCAN": -6.0}, "relaxation_volume_with_the_Fermi_level_at_the_conduction_band_Å3": {"HSE06": -20.1, "DD-r²SCAN": -20.1, "r²SCAN": -21.4}, "slopes_of_the_formation_energy": {"meV_per_%_of_biaxial_strain": {"(0 0 1)": {"HSE06": 2, "DD-r²SCAN": 4, "r²SCAN": 15}}, "meV_per_%_of_strain_under_uniaxial_stress": {"[1 0 0]": {"HSE06": 7, "DD-r²SCAN": 10, "r²SCAN": 19}, "[0 1 0]": {"HSE06": -5, "DD-r²SCAN": -6, "r²SCAN": -4}}}}, {"charge": -2, "net_spin_μB": 0, "structure_in_HSE06": {"point_group_within_0.04_Å": "m", "in_words": "One H lies between the sites, with 1 As at 1.51 Å. A site of Ga, which in the perfect crystal has 4 neighbours at a mean 2.49 Å, is empty, with 3 As at 2.26 to 2.27 Å and 1 As at 2.79 Å from its middle. The host's other largest moves are As by 0.30 Å.", "nearest_atoms_Å": ["H 0.00 -0.58 0.29", "As 0.00 -1.77 1.22", "As 0.00 2.50 0.89", "As -1.93 0.58 -1.48", "As 1.93 0.58 -1.48"]}, "Bader_charges_and_volumes_in_HSE06": "H -0.17 e and 7.6 Å³", "elastic_dipole_eV": {"HSE06": [-3.4, -3.5, -0.5, 0.9, 0.0, 0.0], "DD-r²SCAN": [-3.1, -3.4, -0.5, 1.0, 0.0, 0.0], "r²SCAN": [-3.2, -3.5, -0.8, 1.0, 0.0, 0.0]}, "relaxation_volume_Å3": {"HSE06": -6.3, "DD-r²SCAN": -5.7, "r²SCAN": -6.4}, "relaxation_volume_with_the_Fermi_level_at_the_conduction_band_Å3": {"HSE06": -39.4, "DD-r²SCAN": -37.7, "r²SCAN": -37.2}, "slopes_of_the_formation_energy": {"meV_per_%_of_biaxial_strain": {"(0 0 1)": {"HSE06": 63, "DD-r²SCAN": 59, "r²SCAN": 60}}, "meV_per_%_of_strain_under_uniaxial_stress": {"[1 0 0]": {"HSE06": 30, "DD-r²SCAN": 28, "r²SCAN": 28}, "[0 1 0]": {"HSE06": 32, "DD-r²SCAN": 31, "r²SCAN": 30}}}}], "levels": [{"transition": "(0/-1)", "above_the_valence_band_eV": {"HSE06": 0.06, "DD-r²SCAN": 0.09, "r²SCAN": 0.0}, "growth_of_its_distance_from_the_valence_band_meV_per_GPa": {"HSE06": -16, "DD-r²SCAN": 1, "r²SCAN": -1}, "growth_of_its_distance_from_the_conduction_band_meV_per_GPa": {"HSE06": 120, "DD-r²SCAN": 99, "r²SCAN": 97}}, {"transition": "(-1/-2)", "above_the_valence_band_eV": {"HSE06": 0.34, "DD-r²SCAN": 0.34, "r²SCAN": 0.2}, "growth_of_its_distance_from_the_valence_band_meV_per_GPa": {"HSE06": -17, "DD-r²SCAN": -10, "r²SCAN": -2}, "growth_of_its_distance_from_the_conduction_band_meV_per_GPa": {"HSE06": 121, "DD-r²SCAN": 109, "r²SCAN": 98}}], "agreement_of_the_methods": "Each of the defect's volumes and slopes has 3 methods. Of the 17 that aren't close to zero, they differ on the sign of 3 (the biaxial slope for the charge 0 on (0 0 1), the uniaxial slope for the charge 0 on [0 1 0] and the shift of (0/-1) from the valence band), and their range is a median 42% of the largest size. They differ on the order of the charges' volumes.", "series_in_HSE06": {"hydrostatic_pressure": {"volume_change_%": [-1.5, 0.0, 1.5], "pressure_GPa": [1.0, 0.0, -0.92], "band_gap_eV": [0.708, 0.608, 0.509], "charge_0": {"change_in_formation_energy_meV": [-28, 0, -18], "mean_distance_from_H_to_its_1_nearest_As_Å": [1.507, 1.509, 1.51], "mean_distance_from_an_empty_site_of_Ga_to_its_neighbours_Å": [2.399, 2.498, 2.613]}, "charge_-1": {"change_in_formation_energy_meV": [-32, 0, 10], "mean_distance_from_H_to_its_1_nearest_As_Å": [1.509, 1.51, 1.511], "mean_distance_from_an_empty_site_of_Ga_to_its_neighbours_Å": [2.406, 2.464, 2.52]}, "charge_-2": {"change_in_formation_energy_meV": [-47, 0, 30], "mean_distance_from_H_to_its_1_nearest_As_Å": [1.51, 1.511, 1.511], "mean_distance_from_an_empty_site_of_Ga_to_its_neighbours_Å": [2.358, 2.395, 2.434]}, "(0/-1)_above_the_valence_band_eV": [0.057, 0.061, 0.089], "(-1/-2)_above_the_valence_band_eV": [0.325, 0.34, 0.36]}, "biaxial_strain_on_(0 0 1)": {"strain_%": [-2.0, -1.0, 0.0, 1.0, 2.0], "stress_GPa": [-2.12, -1.02, 0.0, 0.96, 1.85], "volume_change_per_unit_strain": 1.05, "band_gap_eV": [0.675, 0.645, 0.608, 0.566, 0.484], "rise_of_the_valence_top_beyond_its_mean_slope_meV": [5, 0, 0, 3, 44], "what_spin–orbit_coupling_would_add_to_that_rise_meV": [0, 0, 0, 0, -11], "charge_0": {"change_in_formation_energy_meV": [-41, 2, 0, -58, -142], "mean_distance_from_H_to_its_1_nearest_As_Å": [1.507, 1.508, 1.509, 1.51, 1.511], "mean_distance_from_an_empty_site_of_Ga_to_its_neighbours_Å": [2.355, 2.403, 2.498, 2.596, 2.652]}, "charge_-1": {"change_in_formation_energy_meV": [-53, -12, 0, -10, -76], "mean_distance_from_H_to_its_1_nearest_As_Å": [1.509, 1.509, 1.51, 1.51, 1.511], "mean_distance_from_an_empty_site_of_Ga_to_its_neighbours_Å": [2.367, 2.421, 2.464, 2.508, 2.552]}, "charge_-2": {"change_in_formation_energy_meV": [-177, -74, 0, 50, 4], "mean_distance_from_H_to_its_1_nearest_As_Å": [1.51, 1.51, 1.511, 1.511, 1.511], "mean_distance_from_an_empty_site_of_Ga_to_its_neighbours_Å": [2.332, 2.363, 2.395, 2.429, 2.463]}, "(0/-1)_above_the_valence_band_eV": [0.049, 0.047, 0.061, 0.109, 0.127], "(-1/-2)_above_the_valence_band_eV": [0.216, 0.278, 0.34, 0.4, 0.42]}, "uniaxial_stress_along_[1 0 0]_unless_another_is_named": {"strain_%": [-1.0, 0.0, 1.0], "stress_GPa": [-0.99, 0.0, 0.95], "volume_change_per_unit_strain": 0.52, "band_gap_eV": [0.587, 0.608, 0.552], "rise_of_the_valence_top_beyond_its_mean_slope_meV": [39, 0, 37], "what_spin–orbit_coupling_would_add_to_that_rise_meV": [-29, 0, -25], "charge_0": {"direction": ["[0 1 0]", null, "[1 0 0]"], "change_in_formation_energy_meV": [-15, 0, -36], "mean_distance_from_H_to_its_1_nearest_As_Å": [1.508, 1.509, 1.51], "mean_distance_from_an_empty_site_of_Ga_to_its_neighbours_Å": [2.43, 2.498, 2.543]}, "charge_-1": {"direction": ["[1 0 0]", null, "[0 1 0]"], "change_in_formation_energy_meV": [-51, 0, -44], "mean_distance_from_H_to_its_1_nearest_As_Å": [1.509, 1.51, 1.51], "mean_distance_from_an_empty_site_of_Ga_to_its_neighbours_Å": [2.439, 2.464, 2.481]}, "charge_-2": {"direction": ["[0 1 0]", null, "[1 0 0]"], "change_in_formation_energy_meV": [-114, 0, -47], "mean_distance_from_H_to_its_1_nearest_As_Å": [1.51, 1.511, 1.51], "mean_distance_from_an_empty_site_of_Ga_to_its_neighbours_Å": [2.378, 2.395, 2.411]}, "(0/-1)_above_the_valence_band_eV": [0.025, 0.061, 0.053], "(-1/-2)_above_the_valence_band_eV": [0.277, 0.34, 0.338]}}, "run_times": ["HSE06 relaxation and search for lower states of the perfect supercell, in the DFT code (256 atoms): 148 s on one H200.", "HSE06 relaxation and search for lower states, in the DFT code, 3 runs (256 atoms): 159 to 4,865 s each on one H200.", "HSE06 relaxations and searches for lower states under strain of the perfect supercell, in the DFT code, 4 runs (256 atoms): 276 to 542 s each on one H200.", "HSE06 relaxations and searches for lower states under strain, in the DFT code, 3 runs (256 atoms): 1,194 to 1,481 s each on one H200.", "DD-r²SCAN relaxation and search for lower states of the perfect supercell, in the DFT code (256 atoms): 181 s on one H200.", "DD-r²SCAN relaxation and search for lower states, in the DFT code (256 atoms): 332 s on one H100.", "DD-r²SCAN relaxation and search for lower states, in the DFT code, 2 runs (256 atoms): 210 to 221 s each on one H200.", "r²SCAN relaxation and search for lower states of the perfect supercell, in the DFT code (256 atoms): 407 s on 32 vCPUs (AMD EPYC).", "r²SCAN relaxation and search for lower states, in the DFT code, 3 runs (256 atoms): 680 to 1,593 s each on 32 vCPUs (AMD EPYC)."]}